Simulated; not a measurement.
{"series": "Single impacts of Ar on Si₀.₅Ge₀.₅(100)-(2×1), with one Cl on each dimer atom, along the normal, aimed at point 1 of an evenly scattered sequence", "what_changes": "the impact's energy", "about": "These values are gathered from the members' own records, and the series may have further members that aren't given here. A pair of members is compared in the methods that have both. The methods disagree on it if two put it in opposite orders, each by more than any stated margin, and it's otherwise too close to tell if one is within that margin. Signs are counted likewise. A percentage is null where the mean size is within the margin. Agreement between methods doesn't show that they're right.", "quantities": [{"quantity": "the share of its energy that the projectile takes away, in %", "methods_and_checks": ["Each value is from one trajectory of a neutral atom into a slab at rest, by Born–Oppenheimer dynamics in VASP in the functional that is named. It hasn't been checked against measurements. The periodic cells are small, which can change what leaves and the damage. Such cells were tested against much larger ones with Ar, on a learned potential. Where either cell lost an atom off its top, both lost as many in about 70%. The counts of broken bonds differed by 28% of their mean. Bonds are judged by distance."], "members": [{"member": "15 eV", "note": "In r²SCAN: The Ar is reflected, and keeps 3.56 eV (23.8% of its energy). Nothing else leaves within 336 fs. No bond is left broken or new.", "r²SCAN": 23.8}, {"member": "25 eV", "note": "In r²SCAN: The Ar is reflected, and keeps 3.65 eV (14.6% of its energy). Nothing else leaves within 344 fs. Once relaxed, atoms of the slab that have moved by over 1 Å: 1 Ge and 2 Cl (the deepest began level with the host's top). The furthest move is 5.56 Å. Bonds between its remaining atoms that are broken: 2 Ge–Ge, 1 Ge–Si and 1 Ge–Cl. New ones: 5 Ge–Ge, 3 Ge–Si and 1 Si–Cl (2.05 to 2.88 Å). Its own record lists a doubt.", "r²SCAN": 14.6}, {"member": "35 eV", "note": "In r²SCAN: The Ar is reflected, and keeps 2.08 eV (5.9% of its energy). Nothing else leaves within 588 fs. The impact reaches the slab's back, so the slab wasn't relaxed. Its own record lists a doubt.", "r²SCAN": 5.9}, {"member": "50 eV", "note": "In r²SCAN: The Ar is reflected, and keeps 0.93 eV (1.9% of its energy). Knocked off the top: Cl. The impact reaches the slab's back, so the slab wasn't relaxed. Its own record lists a doubt.", "r²SCAN": 1.9}]}, {"quantity": "the projectile's greatest depth beneath the host's highest atom, in Å", "methods_and_checks": ["Each value is from one trajectory of a neutral atom into a slab at rest, by Born–Oppenheimer dynamics in VASP in the functional that is named. It hasn't been checked against measurements."], "members": [{"member": "15 eV", "r²SCAN": -3.2}, {"member": "25 eV", "note": "Its own record lists a doubt.", "r²SCAN": -2.91}, {"member": "35 eV", "note": "Its own record lists a doubt.", "r²SCAN": -2.58}, {"member": "50 eV", "note": "Its own record lists a doubt.", "r²SCAN": -1.16}]}, {"quantity": "the greatest kinetic energy of any of the slab's atoms, in eV", "methods_and_checks": ["Each value is from one trajectory of a neutral atom into a slab at rest, by Born–Oppenheimer dynamics in VASP in the functional that is named. It hasn't been checked against measurements."], "members": [{"member": "15 eV", "r²SCAN": 8.91}, {"member": "25 eV", "note": "Its own record lists a doubt.", "r²SCAN": 14.75}, {"member": "35 eV", "note": "Its own record lists a doubt.", "r²SCAN": 19.97}, {"member": "50 eV", "note": "Its own record lists a doubt.", "r²SCAN": 26.61}]}, {"quantity": "the potential energy at the step with the greatest force on the projectile, in eV", "methods_and_checks": ["Single points in VASP on structures from one r²SCAN trajectory for each member, counted from the slab at rest and the projectile far away. All the methods share those structures, and what an impact leaves is partly chance, so their agreement doesn't make a jump between members a trend. No such energy has been checked against a measurement."], "members": [{"member": "15 eV", "r²SCAN": 7.63, "r²SCAN+rVV10": 7.54, "PBEsol": 7.05, "RPBE": 7.8, "HSE06": 7.6}, {"member": "25 eV", "note": "Its own record lists a doubt.", "r²SCAN": 12.61, "r²SCAN+rVV10": 12.51, "PBEsol": 11.86, "RPBE": 12.77}, {"member": "35 eV", "note": "Its own record lists a doubt.", "r²SCAN": 16.91, "r²SCAN+rVV10": 16.79, "PBEsol": 16.04, "RPBE": 17.05}, {"member": "50 eV", "note": "Its own record lists a doubt.", "r²SCAN": 22.51, "r²SCAN+rVV10": 22.39, "PBEsol": 21.54, "RPBE": 22.61}], "agreement": {"margin": 0.2, "all methods": {"on_each_member's_sign": {"agree": 4, "disagree": 0}, "on_each_pair's_order": {"agree": 6, "disagree": 0}}, "r²SCAN+rVV10 against r²SCAN": {"on_each_member's_sign": {"agree": 4, "disagree": 0}, "on_each_pair's_order": {"agree": 6, "disagree": 0}, "mean_difference": -0.108, "mean_absolute_difference_as_percent_of_the_mean_size": 0.7, "mean_absolute_difference_in_changes_between_members_as_percent_of_their_mean_size": 0.2}, "PBEsol against r²SCAN": {"on_each_member's_sign": {"agree": 4, "disagree": 0}, "on_each_pair's_order": {"agree": 6, "disagree": 0}, "mean_difference": -0.793, "mean_absolute_difference_as_percent_of_the_mean_size": 5.3, "mean_absolute_difference_in_changes_between_members_as_percent_of_their_mean_size": 2.6}, "RPBE against r²SCAN": {"on_each_member's_sign": {"agree": 4, "disagree": 0}, "on_each_pair's_order": {"agree": 6, "disagree": 0}, "mean_difference": 0.142, "mean_absolute_difference_as_percent_of_the_mean_size": 1.0, "mean_absolute_difference_in_changes_between_members_as_percent_of_their_mean_size": 0.5}}}]}